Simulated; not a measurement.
{"series": "On bare bixbyite In₂O₃(111), one In atom takes 3 Cl and then 2 of a neutral base", "what_changes": "the ligand", "about": "These values are gathered from the members' own records, and the series may have further members that aren't given here. A pair of members is compared in the methods that have both. The methods disagree on it if two put it in opposite orders, each by more than any stated margin, and it's otherwise too close to tell if one is within that margin. Signs are counted likewise. A percentage is null where the mean size is within the margin. Agreement between methods doesn't show that they're right.", "quantities": [{"quantity": "the energy to take up the last ligand, in eV", "methods_and_checks": ["A model of a step in thermal atomic layer etching. Materials and reagents are varied systematically, so this pair needn't be a known or workable etch. Each value is the energy of its equation's right side less the left, so a large positive one is a very unfavourable step. What isn't in square brackets is a gas. Each gas is the one written molecule, though some would condense or form dimers, as those of Al and Ga do strongly. Plane-wave PAW DFT, with no zero-point terms. Learned potentials proposed the structures, r²SCAN+rVV10 converged them, and any other method is a single point on those. RPBE has no dispersion term, so can put a state that dispersion binds, as it does a large adsorbed molecule, far too high. This sort of step hasn't been checked against measurements on surfaces. With two or more ligands on the atom, one search alone can miss a far lower form. "], "members": [{"member": "CH₃CN", "note": "No reliable value was found."}, {"member": "CO", "note": "No reliable value was found."}, {"member": "NH₃", "note": "[In with 3 Cl and 1 NH₃, 3 H] + NH₃ → [In with 3 Cl and 2 NH₃, 3 H]. With 3 Cl and 1 NH₃, 1 Cl lies under the surface, and no way there was calculated. So that state's energy isn't that of binding on top. With 3 Cl and 1 NH₃, 2 of the surface's own O have changed site. That state's energy includes this, on which the methods can differ much. With 3 Cl and 2 NH₃, the In atom has moved 4.7 Å from its site, and is already partly removed. By a learned potential, the surface with 3 Cl and 1 NH₃ on its In atom and 3 H on its O atoms is metastable by about 0.5 eV. Its own record lists a doubt.", "r²SCAN+rVV10": -0.73, "HSE06-D3(BJ)": -0.84, "rev-vdW-DF2": -0.8, "ωB97M-V": -0.53}, {"member": "NMe₃", "note": "No reliable value was found."}, {"member": "N₂H₄", "note": "[In with 3 Cl and 1 N₂H₄, 3 H] + N₂H₄ → [In with 3 Cl and 2 N₂H₄, 3 H]. With 3 Cl and 1 N₂H₄, 1 Cl lies under the surface, and no way there was calculated. So that state's energy isn't that of binding on top. With 3 Cl and 1 N₂H₄, 2 of the surface's own O have changed site. That state's energy includes this, on which the methods can differ much. With 3 Cl and 1 N₂H₄, a ligand is mainly bonded to a neighbouring In atom. With 3 Cl and 2 N₂H₄, the In atom has moved 5.1 Å from its site, and is already partly removed. By a learned potential, the surface with 3 Cl and 1 N₂H₄ on its In atom and 3 H on its O atoms is metastable by about 0.4 eV. Its own record lists a doubt.", "r²SCAN+rVV10": -1.09, "HSE06-D3(BJ)": -1.13, "rev-vdW-DF2": -1.12, "ωB97M-V": -0.83}, {"member": "PEt₃", "note": "[In with 3 Cl and 1 PEt₃, 3 H] + PEt₃ → [In with 3 Cl and 2 PEt₃, 3 H]. With 3 Cl and 1 PEt₃, 1 Cl lies under the surface, and no way there was calculated. So that state's energy isn't that of binding on top. With 3 Cl and 1 PEt₃, 2 of the surface's own O have changed site. That state's energy includes this, on which the methods can differ much. With 3 Cl and 2 PEt₃, the In atom has moved 5.4 Å from its site, and is already partly removed. PEt₃ is triethylphosphine. By a learned potential, the surface with 3 Cl and 1 PEt₃ on its In atom and 3 H on its O atoms is metastable by about 1.3 eV. Its own record lists a doubt.", "r²SCAN+rVV10": -0.46, "HSE06-D3(BJ)": -0.58, "rev-vdW-DF2": -0.46, "RPBE": 0.47, "ωB97M-V": -0.33}, {"member": "PMe₃", "note": "No reliable value was found."}, {"member": "THF", "note": "No reliable value was found."}, {"member": "py", "note": "[In with 3 Cl and 1 py, 3 H] + pyridine → [In with 3 Cl and 2 py, 3 H]. With 3 Cl and 1 py, 1 Cl lies under the surface, and no way there was calculated. So that state's energy isn't that of binding on top. With 3 Cl and 1 py, 2 of the surface's own O have changed site. That state's energy includes this, on which the methods can differ much. With 3 Cl and 2 py, the In atom has moved 4.9 Å from its site, and is already partly removed. py is pyridine. By a learned potential, the surface with 3 Cl and 2 py on its In atom and 3 H on its O atoms is metastable by about 0.8 eV. Its own record lists a doubt.", "r²SCAN+rVV10": -0.47, "HSE06-D3(BJ)": -0.64, "rev-vdW-DF2": -0.56, "RPBE": -0.07, "ωB97M-V": -0.35}]}, {"quantity": "the energy for the atom to leave with its ligands, in eV", "methods_and_checks": ["A model of a step in thermal atomic layer etching. Materials and reagents are varied systematically, so this pair needn't be a known or workable etch. Each value is the energy of its equation's right side less the left, so a large positive one is a very unfavourable step. What isn't in square brackets is a gas. Each gas is the one written molecule, though some would condense or form dimers, as those of Al and Ga do strongly. Plane-wave PAW DFT, with no zero-point terms. Learned potentials proposed the structures, r²SCAN+rVV10 converged them, and any other method is a single point on those. RPBE has no dispersion term, so can put a state that dispersion binds, as it does a large adsorbed molecule, far too high. This sort of step hasn't been checked against measurements on surfaces. With two or more ligands on the atom, one search alone can miss a far lower form. "], "members": [{"member": "CH₃CN", "note": "No reliable value was found."}, {"member": "CO", "note": "No reliable value was found."}, {"member": "NH₃", "note": "[In with 3 Cl and 2 NH₃, 3 H] → [vacancy, 3 H] + InCl₃(NH₃)₂. With 3 Cl and 2 NH₃, the In atom has moved 4.7 Å from its site, and is already partly removed. Its own record lists a doubt.", "r²SCAN+rVV10": 3.31, "HSE06-D3(BJ)": 3.35, "rev-vdW-DF2": 2.77, "RPBE": 1.13, "ωB97M-V": 3.29}, {"member": "NMe₃", "note": "[In with 3 Cl and 2 NMe₃, 3 H] → [vacancy, 3 H] + InCl₃(NMe₃)₂. With 3 Cl and 2 NMe₃, the In atom has moved 6.0 Å from its site, and is already partly removed. By a learned potential, the surface with 3 Cl and 2 NMe₃ on its In atom and 3 H on its O atoms is metastable by about 1.3 eV.", "r²SCAN+rVV10": 1.81, "HSE06-D3(BJ)": 1.93, "rev-vdW-DF2": 1.43, "RPBE": -0.07, "ωB97M-V": 1.9}, {"member": "N₂H₄", "note": "[In with 3 Cl and 2 N₂H₄, 3 H] → [vacancy, 3 H] + InCl₃(N₂H₄)₂. With 3 Cl and 2 N₂H₄, the In atom has moved 5.1 Å from its site, and is already partly removed. Its own record lists a doubt.", "r²SCAN+rVV10": 3.65, "HSE06-D3(BJ)": 3.71, "rev-vdW-DF2": 3.09, "RPBE": 1.15, "ωB97M-V": 3.64}, {"member": "PEt₃", "note": "[In with 3 Cl and 2 PEt₃, 3 H] → [vacancy, 3 H] + InCl₃(PEt₃)₂. With 3 Cl and 2 PEt₃, the In atom has moved 5.4 Å from its site, and is already partly removed. By a learned potential, the surface with 3 Cl and 2 PEt₃ on its In atom and 3 H on its O atoms is metastable by about 0.7 eV. Its own record lists a doubt.", "r²SCAN+rVV10": 3.03, "HSE06-D3(BJ)": 3.11, "rev-vdW-DF2": 2.42, "RPBE": -0.26, "ωB97M-V": 3.14}, {"member": "PMe₃", "note": "No reliable value was found."}, {"member": "THF", "note": "No reliable value was found."}, {"member": "py", "note": "[In with 3 Cl and 2 py, 3 H] → [vacancy, 3 H] + InCl₃(py)₂. With 3 Cl and 2 py, the In atom has moved 4.9 Å from its site, and is already partly removed. By a learned potential, the surface with 3 Cl and 2 py on its In atom and 3 H on its O atoms is metastable by about 0.8 eV. Its own record lists a doubt.", "r²SCAN+rVV10": 3.12, "HSE06-D3(BJ)": 3.26, "rev-vdW-DF2": 2.57, "RPBE": 0.39, "ωB97M-V": 3.19}], "agreement": {"margin": 0.03, "all methods but RPBE": {"on_each_member's_sign": {"agree": 5, "disagree": 0}, "on_each_pair's_order": {"agree": 10, "disagree": 0}}, "all methods": {"on_each_member's_sign": {"agree": 3, "disagree": 2}, "on_each_pair's_order": {"agree": 8, "disagree": 1, "too_close_to_tell": 1}}, "HSE06-D3(BJ) against r²SCAN+rVV10": {"on_each_member's_sign": {"agree": 5, "disagree": 0}, "on_each_pair's_order": {"agree": 10, "disagree": 0}, "mean_difference": 0.088, "mean_absolute_difference_as_percent_of_the_mean_size": 2.9, "mean_absolute_difference_in_changes_between_members_as_percent_of_their_mean_size": 6.6}, "rev-vdW-DF2 against r²SCAN+rVV10": {"on_each_member's_sign": {"agree": 5, "disagree": 0}, "on_each_pair's_order": {"agree": 10, "disagree": 0}, "mean_difference": -0.528, "mean_absolute_difference_as_percent_of_the_mean_size": 17.7, "mean_absolute_difference_in_changes_between_members_as_percent_of_their_mean_size": 12.1}, "ωB97M-V against r²SCAN+rVV10": {"on_each_member's_sign": {"agree": 5, "disagree": 0}, "on_each_pair's_order": {"agree": 10, "disagree": 0}, "mean_difference": 0.048, "mean_absolute_difference_as_percent_of_the_mean_size": 2.0, "mean_absolute_difference_in_changes_between_members_as_percent_of_their_mean_size": 9.1}, "RPBE against r²SCAN+rVV10": {"on_each_member's_sign": {"agree": 3, "disagree": 2}, "on_each_pair's_order": {"agree": 8, "disagree": 1, "too_close_to_tell": 1}, "mean_difference": -2.52, "mean_absolute_difference_as_percent_of_the_mean_size": 84.3, "mean_absolute_difference_in_changes_between_members_as_percent_of_their_mean_size": 85.1}}}, {"quantity": "the energy of the whole removal from this site, in eV", "methods_and_checks": ["A model of a step in thermal atomic layer etching. Materials and reagents are varied systematically, so this pair needn't be a known or workable etch. Each value is the energy of its equation's right side less the left, so a large positive one is a very unfavourable step. What isn't in square brackets is a gas. Each gas is the one written molecule, though some would condense or form dimers, as those of Al and Ga do strongly. Plane-wave PAW DFT, with no zero-point terms. Learned potentials proposed the structures, r²SCAN+rVV10 converged them, and any other method is a single point on those. RPBE has no dispersion term, so can put a state that dispersion binds, as it does a large adsorbed molecule, far too high. This sort of step hasn't been checked against measurements on surfaces. With two or more ligands on the atom, one search alone can miss a far lower form. "], "members": [{"member": "CH₃CN", "note": "[surface] + 3 HCl + 2 CH₃CN → [vacancy, 3 H] + InCl₃(CH₃CN)₂. Its own record lists a doubt.", "r²SCAN+rVV10": -2.79, "HSE06-D3(BJ)": -2.82, "rev-vdW-DF2": -2.5, "RPBE": -2.34, "ωB97M-V": -2.76}, {"member": "CO", "note": "[surface] + 3 HCl + 2 CO → [vacancy, 3 H] + InCl₃(CO)₂. Its own record lists a doubt.", "r²SCAN+rVV10": -2.03, "HSE06-D3(BJ)": -2.09, "rev-vdW-DF2": -1.82, "RPBE": -1.79, "ωB97M-V": -1.95}, {"member": "NH₃", "note": "[surface] + 3 HCl + 2 NH₃ → [vacancy, 3 H] + InCl₃(NH₃)₂. Its own record lists a doubt.", "r²SCAN+rVV10": -3.65, "HSE06-D3(BJ)": -3.65, "rev-vdW-DF2": -3.31, "RPBE": -3.1, "ωB97M-V": -3.59}, {"member": "NMe₃", "note": "[surface] + 3 HCl + 2 NMe₃ → [vacancy, 3 H] + InCl₃(NMe₃)₂.", "r²SCAN+rVV10": -4.05, "HSE06-D3(BJ)": -3.99, "rev-vdW-DF2": -3.68, "RPBE": -2.86, "ωB97M-V": -4.05}, {"member": "N₂H₄", "note": "[surface] + 3 HCl + 2 N₂H₄ → [vacancy, 3 H] + InCl₃(N₂H₄)₂. Its own record lists a doubt.", "r²SCAN+rVV10": -3.85, "HSE06-D3(BJ)": -3.76, "rev-vdW-DF2": -3.48, "RPBE": -3.1, "ωB97M-V": -3.71}, {"member": "PEt₃", "note": "[surface] + 3 HCl + 2 PEt₃ → [vacancy, 3 H] + InCl₃(PEt₃)₂. Its own record lists a doubt.", "r²SCAN+rVV10": -4.09, "HSE06-D3(BJ)": -4.25, "rev-vdW-DF2": -3.72, "RPBE": -2.95, "ωB97M-V": -3.97}, {"member": "PMe₃", "note": "[surface] + 3 HCl + 2 PMe₃ → [vacancy, 3 H] + InCl₃(PMe₃)₂. Its own record lists a doubt.", "r²SCAN+rVV10": -3.95, "HSE06-D3(BJ)": -4.09, "rev-vdW-DF2": -3.59, "RPBE": -3.1, "ωB97M-V": -3.79}, {"member": "THF", "note": "[surface] + 3 HCl + 2 THF → [vacancy, 3 H] + InCl₃(THF)₂. Its own record lists a doubt.", "r²SCAN+rVV10": -3.32, "HSE06-D3(BJ)": -3.26, "rev-vdW-DF2": -2.95, "RPBE": -2.4, "ωB97M-V": -3.33}, {"member": "py", "note": "[surface] + 3 HCl + 2 pyridine → [vacancy, 3 H] + InCl₃(py)₂. Its own record lists a doubt.", "r²SCAN+rVV10": -3.7, "HSE06-D3(BJ)": -3.72, "rev-vdW-DF2": -3.39, "RPBE": -2.88, "ωB97M-V": -3.67}], "agreement": {"margin": 0.03, "all methods but RPBE": {"on_each_member's_sign": {"agree": 9, "disagree": 0}, "on_each_pair's_order": {"agree": 34, "disagree": 2}}, "all methods": {"on_each_member's_sign": {"agree": 9, "disagree": 0}, "on_each_pair's_order": {"agree": 24, "disagree": 8, "too_close_to_tell": 4}}, "HSE06-D3(BJ) against r²SCAN+rVV10": {"on_each_member's_sign": {"agree": 9, "disagree": 0}, "on_each_pair's_order": {"agree": 35, "disagree": 1}, "mean_difference": -0.0222, "mean_absolute_difference_as_percent_of_the_mean_size": 2.0, "mean_absolute_difference_in_changes_between_members_as_percent_of_their_mean_size": 13.9}, "rev-vdW-DF2 against r²SCAN+rVV10": {"on_each_member's_sign": {"agree": 9, "disagree": 0}, "on_each_pair's_order": {"agree": 36, "disagree": 0}, "mean_difference": 0.332, "mean_absolute_difference_as_percent_of_the_mean_size": 9.5, "mean_absolute_difference_in_changes_between_members_as_percent_of_their_mean_size": 7.6}, "ωB97M-V against r²SCAN+rVV10": {"on_each_member's_sign": {"agree": 9, "disagree": 0}, "on_each_pair's_order": {"agree": 35, "disagree": 1}, "mean_difference": 0.0678, "mean_absolute_difference_as_percent_of_the_mean_size": 2.0, "mean_absolute_difference_in_changes_between_members_as_percent_of_their_mean_size": 9.9}, "RPBE against r²SCAN+rVV10": {"on_each_member's_sign": {"agree": 9, "disagree": 0}, "on_each_pair's_order": {"agree": 25, "disagree": 7, "too_close_to_tell": 4}, "mean_difference": 0.768, "mean_absolute_difference_as_percent_of_the_mean_size": 22.0, "mean_absolute_difference_in_changes_between_members_as_percent_of_their_mean_size": 49.8}}}, {"quantity": "the energy of the whole removal from the bulk crystal, in eV", "methods_and_checks": ["A model of a step in thermal atomic layer etching. Materials and reagents are varied systematically, so this pair needn't be a known or workable etch. Each value is the energy of its equation's right side less the left, so a large positive one is a very unfavourable step. What isn't in square brackets is a gas. Each gas is the one written molecule, though some would condense or form dimers, as those of Al and Ga do strongly. Plane-wave PAW DFT, with no zero-point terms. Learned potentials proposed the structures, r²SCAN+rVV10 converged them, and any other method is a single point on those. RPBE has no dispersion term, so can put a state that dispersion binds, as it does a large adsorbed molecule, far too high. This sort of step hasn't been checked against measurements on surfaces. With two or more ligands on the atom, one search alone can miss a far lower form. "], "members": [{"member": "CH₃CN", "note": "[In's share of the crystal] + 3 HCl + 2 CH₃CN → InCl₃(CH₃CN)₂ + 1.5 H₂O. Its own record lists a doubt.", "r²SCAN+rVV10": -1.56, "HSE06-D3(BJ)": -1.68, "rev-vdW-DF2": -1.57, "RPBE": -2.02, "ωB97M-V": -1.58}, {"member": "CO", "note": "[In's share of the crystal] + 3 HCl + 2 CO → InCl₃(CO)₂ + 1.5 H₂O. Its own record lists a doubt.", "r²SCAN+rVV10": -0.79, "HSE06-D3(BJ)": -0.95, "rev-vdW-DF2": -0.9, "RPBE": -1.47, "ωB97M-V": -0.77}, {"member": "NH₃", "note": "[In's share of the crystal] + 3 HCl + 2 NH₃ → InCl₃(NH₃)₂ + 1.5 H₂O. Its own record lists a doubt.", "r²SCAN+rVV10": -2.41, "HSE06-D3(BJ)": -2.51, "rev-vdW-DF2": -2.39, "RPBE": -2.78, "ωB97M-V": -2.41}, {"member": "NMe₃", "note": "[In's share of the crystal] + 3 HCl + 2 NMe₃ → InCl₃(NMe₃)₂ + 1.5 H₂O.", "r²SCAN+rVV10": -2.82, "HSE06-D3(BJ)": -2.85, "rev-vdW-DF2": -2.76, "RPBE": -2.54, "ωB97M-V": -2.87}, {"member": "N₂H₄", "note": "[In's share of the crystal] + 3 HCl + 2 N₂H₄ → InCl₃(N₂H₄)₂ + 1.5 H₂O. Its own record lists a doubt.", "r²SCAN+rVV10": -2.62, "HSE06-D3(BJ)": -2.61, "rev-vdW-DF2": -2.56, "RPBE": -2.78, "ωB97M-V": -2.53}, {"member": "PEt₃", "note": "[In's share of the crystal] + 3 HCl + 2 PEt₃ → InCl₃(PEt₃)₂ + 1.5 H₂O. Its own record lists a doubt.", "r²SCAN+rVV10": -2.86, "HSE06-D3(BJ)": -3.1, "rev-vdW-DF2": -2.8, "RPBE": -2.64, "ωB97M-V": -2.79}, {"member": "PMe₃", "note": "[In's share of the crystal] + 3 HCl + 2 PMe₃ → InCl₃(PMe₃)₂ + 1.5 H₂O. Its own record lists a doubt.", "r²SCAN+rVV10": -2.72, "HSE06-D3(BJ)": -2.95, "rev-vdW-DF2": -2.67, "RPBE": -2.79, "ωB97M-V": -2.6}, {"member": "THF", "note": "[In's share of the crystal] + 3 HCl + 2 THF → InCl₃(THF)₂ + 1.5 H₂O. Its own record lists a doubt.", "r²SCAN+rVV10": -2.08, "HSE06-D3(BJ)": -2.11, "rev-vdW-DF2": -2.03, "RPBE": -2.09, "ωB97M-V": -2.15}, {"member": "py", "note": "[In's share of the crystal] + 3 HCl + 2 pyridine → InCl₃(py)₂ + 1.5 H₂O. Its own record lists a doubt.", "r²SCAN+rVV10": -2.47, "HSE06-D3(BJ)": -2.58, "rev-vdW-DF2": -2.46, "RPBE": -2.57, "ωB97M-V": -2.49}], "agreement": {"margin": 0.03, "all methods but RPBE": {"on_each_member's_sign": {"agree": 9, "disagree": 0}, "on_each_pair's_order": {"agree": 33, "disagree": 2, "too_close_to_tell": 1}}, "all methods": {"on_each_member's_sign": {"agree": 9, "disagree": 0}, "on_each_pair's_order": {"agree": 23, "disagree": 8, "too_close_to_tell": 5}}, "HSE06-D3(BJ) against r²SCAN+rVV10": {"on_each_member's_sign": {"agree": 9, "disagree": 0}, "on_each_pair's_order": {"agree": 34, "disagree": 1, "too_close_to_tell": 1}, "mean_difference": -0.112, "mean_absolute_difference_as_percent_of_the_mean_size": 5.1, "mean_absolute_difference_in_changes_between_members_as_percent_of_their_mean_size": 13.9}, "rev-vdW-DF2 against r²SCAN+rVV10": {"on_each_member's_sign": {"agree": 9, "disagree": 0}, "on_each_pair's_order": {"agree": 36, "disagree": 0}, "mean_difference": 0.0211, "mean_absolute_difference_as_percent_of_the_mean_size": 2.1, "mean_absolute_difference_in_changes_between_members_as_percent_of_their_mean_size": 7.5}, "ωB97M-V against r²SCAN+rVV10": {"on_each_member's_sign": {"agree": 9, "disagree": 0}, "on_each_pair's_order": {"agree": 35, "disagree": 1}, "mean_difference": 0.0156, "mean_absolute_difference_as_percent_of_the_mean_size": 2.3, "mean_absolute_difference_in_changes_between_members_as_percent_of_their_mean_size": 10.3}, "RPBE against r²SCAN+rVV10": {"on_each_member's_sign": {"agree": 9, "disagree": 0}, "on_each_pair's_order": {"agree": 25, "disagree": 7, "too_close_to_tell": 4}, "mean_difference": -0.15, "mean_absolute_difference_as_percent_of_the_mean_size": 11.6, "mean_absolute_difference_in_changes_between_members_as_percent_of_their_mean_size": 49.4}}}]}